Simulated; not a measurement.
{"material": "Cmcm InVO₄(010) on P3₁21 Te(10-10)", "family": "junctions of semiconductors and insulators", "design": {"substrate": "Te", "film": "InVO4", "fit": 1}, "method": "One abrupt interface between two stoichiometric slabs in vacuum, at 0 K, with the film strained to the substrate. Indices are on the axes of each space group's standard setting. Each crystal was relaxed beforehand in r²SCAN+rVV10 in VASP. The learned potential PET-MAD ranked its faces and endings, and with D3 chose the arrangement, and but for magnetic metals and some other magnets set the film's thinning and inner displacements and each slab's far face, which DFT holds as they are. r²SCAN+rVV10 in our DFT code (PAW, 480 eV, dipole correction) relaxed up to 6 Å on each side of the interface, and the same atoms of each slab alone, for up to three pairs of endings. The values are those of the pair with the highest work of separation less the cost of its two cuts, which is the potential's less what the bare slabs gain in DFT. Band edges are those of the unstrained bulk crystals in HSE06, plus any spin–orbit shift from r²SCAN in VASP, lined up by the atoms' potentials in each slab's middle, and followed to the interface along any field there.", "check_against_measurements": {"summary": "The valence offsets were compared with published measurements on 103 pairs, whatever face was measured, and the conduction offsets on 40, many of them derived from measured gaps. They were 0.91 and 0.93 eV off (root mean square). Half of the valence offsets were within 0.38 eV, but 19 missed by over 1 eV, and the worst by 3.9 eV. Sorted afterwards, those with a face that is said to be made neutral by a partly filled plane, or with a warning of a field, did no better than predicting no change, and those with a gap of over 6 eV were about 1.2 eV off. The work and the dipole are unchecked. About a fifth of the library was added after this comparison: most of its magnets, ordered alloys and semimetals, every crystal of over 24 atoms, and those with Pr, Nd or a noble gas.", "properties": {"valence offset": {"bar": "missed, with a mean error in a change of 0.92 eV, against a bar of 0.35 and 1.76 for predicting no change", "least_change_taken_as_resolved": "0.95 eV"}, "conduction offset": {"bar": "missed, with a mean error in a change of 0.70 eV, against a bar of 0.35 and 1.42 for predicting no change", "least_change_taken_as_resolved": "0.95 eV"}}}, "warnings": ["Nothing tests how far the two crystals would react in time, or whether this interface could be grown. Other faces, endings or oxygen contents can give very different values."], "caution": "Some of these results are doubtful; see the notes after them.", "substrate": {"formula": "Te", "space_group": "P3_121", "lattice_lengths_A": [4.467, 4.467, 5.95], "face": "(10-10)", "cells_in_the_ending": 1, "outer_planes_before_relaxing": "Te, Te at 1.0 Å, Te at 2.1 Å", "hse06_gap_eV": 0.41, "r2scan_rvv10_gap_without_spin_orbit_coupling_eV": 0.34, "spin_orbit_coupling_included": true, "bare_ionisation_energy_eV": 4.7, "bare_electron_affinity_eV": 4.29}, "film": {"formula": "InVO4", "space_group": "Cmcm", "lattice_lengths_A": [5.751, 8.446, 6.621], "face": "(010)", "cells_in_the_ending": 1, "outer_planes_before_relaxing": "O₂, V at 0.9 Å, In₂O₂ at 2.0 Å, O₂ at 2.3 Å", "on_the_relaxed_bare_face": "each element's outermost atom lies at a depth of 0.0 Å for O, 1.5 Å for V and 2.5 Å for In", "note": "The lattice lengths are the unstrained crystal's, and the bare levels the strained film's.", "hse06_gap_eV": 4.65, "r2scan_rvv10_gap_without_spin_orbit_coupling_eV": 3.53, "spin_orbit_coupling_included": true, "bare_ionisation_energy_eV": 9.83, "bare_electron_affinity_eV": 5.18}, "fit": "2 cells of InVO₄(010) on 3 of Te(10-10), with [100] along [0001], in 79.7 Å² and 174 atoms; the film is strained by +3.5% and +1.2% in the plane and −1.9% along its normal", "values": {"valence_offset_eV": -3.43, "conduction_offset_eV": 0.8, "work_of_separation_J_per_m2": 0.52, "shortest_distance_across_A": 3.06, "interface_dipole_eV": 1.69, "alignment": "straddling (type I), with the lower conduction edge in Te and the higher valence edge in Te"}, "standard_errors": {}, "definitions": {"valence_offset_eV": "The film's valence edge less the substrate's.", "conduction_offset_eV": "The film's conduction edge less the substrate's.", "work_of_separation_J_per_m2": "The energy to part the interface into two relaxed slabs, with the film still strained.", "shortest_distance_across_A": "The shortest distance between an atom of the substrate and one of the film.", "interface_dipole_eV": "How far joining raises the film's levels against the substrate's, from where a common vacuum level puts them."}, "search": ["the learned potential PET-MAD, with D3's dispersion, relaxed 32 placings, and has a work of separation of 0.49 J/m² for this one", "Te ends, before relaxing and in one cell of its face, in Te, Te at 1.0 Å, Te at 2.1 Å", "InVO₄ ends, before relaxing and in one cell of its face, in O₂, V at 0.9 Å, In₂O₂ at 2.0 Å, O₂ at 2.3 Å"], "other_endings": [], "bonding": "shortest distance across 3.06 Å (O–Te, the film's atom first); contacts within 1.17 times their covalent radii and 0.7 Å of both atoms' shortest: In–Te 2.5 per nm² at 3.12–3.21 Å", "structure": {"cell_A": [[0.0, 5.95, 0.0], [-13.4, 0.0, 0.0], [0.0, 0.0, 57.6]], "symbols": "Te Te Te Te Te Te Te Te Te Te Te Te Te Te Te Te Te Te Te Te Te Te Te Te Te Te Te Te Te Te Te Te Te Te Te Te Te Te Te Te Te Te Te Te Te Te Te Te Te Te Te Te Te Te O O V O O In In O O V O O O O V O O In In O O V O O O O V O O In In O O V O O O O V O O In In O O V O O O O V O O In In O O V O O O O V O O In In O O V O O O O V O O In In O O V O O O O V O O In In O O V O O O O V O O In In O O V O O O O V O O In In O O V O O", "substrate_atoms": 54, "positions_from_the_learned_potential_A": [[-6.18, 5.84, 7.22], [-7.86, 1.9, 8.13], [-6.12, 3.88, 9.25], [-8.36, 5.94, 11.14], [-5.65, 1.98, 12.15], [-8.34, 3.97, 13.18], [-6.11, 0.0, 15.0], [-7.88, 1.98, 16.02], [-6.11, 3.97, 17.05], [-8.34, 0.0, 18.86], [-5.65, 1.98, 19.89], [-8.34, 3.97, 20.92], [-6.11, 0.0, 22.73], [-7.88, 1.98, 23.76], [-6.11, 3.98, 24.82], [-8.38, 0.12, 26.46], [-5.78, 2.05, 27.7], [-8.55, 4.07, 28.49], [-1.72, 5.84, 7.22], [-3.4, 1.9, 8.13], [-1.65, 3.88, 9.25], [-3.89, 5.94, 11.14], [-1.18, 1.98, 12.15], [-3.87, 3.97, 13.18], [-1.64, 0.0, 15.0], [-3.42, 1.98, 16.02], [-1.64, 3.97, 17.05], [-3.87, 0.0, 18.86], [-1.18, 1.98, 19.89], [-3.87, 3.97, 20.92], [-1.64, 0.0, 22.73], [-3.42, 1.98, 23.76], [-1.64, 3.97, 24.83], [-4.03, 0.12, 26.62], [-1.31, 2.05, 27.5], [-4.0, 3.99, 28.63], [-10.65, 5.84, 7.22], [-12.33, 1.9, 8.13], [-10.58, 3.88, 9.25], [-12.83, 5.94, 11.14], [-10.12, 1.98, 12.15], [-12.81, 3.97, 13.18], [-10.57, 0.0, 15.0], [-12.35, 1.98, 16.02], [-10.57, 3.97, 17.05], [-12.81, 0.0, 18.86], [-10.12, 1.98, 19.89], [-12.81, 3.97, 20.92], [-10.57, 0.0, 22.73], [-12.35, 1.98, 23.76], [-10.56, 3.96, 24.8], [-12.91, 0.05, 26.71], [-10.16, 2.08, 27.43], [-13.09, 3.96, 28.74], [-0.44, 0.97, 50.33], [-11.16, 0.97, 50.38], [-12.48, 0.97, 49.46], [-12.47, 2.6, 48.53], [-12.47, 5.27, 48.55], [-0.71, 3.94, 48.28], [-4.13, 3.94, 48.28], [-2.42, 5.31, 48.27], [-2.42, 2.57, 48.27], [-2.42, 0.97, 47.4], [-1.09, 0.96, 46.41], [-3.75, 0.97, 46.41], [-0.46, 3.93, 46.18], [-11.07, 3.96, 46.18], [-12.47, 3.94, 45.29], [-12.49, 5.48, 44.42], [-12.45, 2.4, 44.43], [-0.74, 0.97, 44.25], [-4.09, 0.97, 44.25], [-2.4, 2.4, 44.08], [-2.44, 5.48, 44.08], [-2.42, 3.94, 43.18], [-1.07, 4.01, 42.21], [-3.77, 3.88, 42.21], [-0.42, 0.9, 42.16], [-11.12, 1.04, 42.15], [-12.47, 0.97, 41.19], [-12.49, 2.51, 40.28], [-12.45, 5.38, 40.28], [-0.74, 3.94, 40.11], [-4.09, 3.94, 40.11], [-2.4, 5.38, 39.94], [-2.44, 2.51, 39.94], [-2.42, 0.97, 39.03], [-1.07, 1.03, 38.07], [-3.77, 0.9, 38.06], [-0.42, 3.87, 38.01], [-11.12, 4.01, 38.01], [-12.47, 3.94, 37.04], [-12.49, 5.48, 36.14], [-12.45, 2.4, 36.14], [-0.74, 0.97, 35.97], [-4.09, 0.97, 35.97], [-2.4, 2.4, 35.8], [-2.44, 5.48, 35.8], [-2.43, 3.94, 34.92], [-1.04, 3.96, 34.01], [-3.82, 3.93, 33.99], [-0.39, 0.98, 33.8], [-11.12, 0.97, 33.8], [-12.46, 0.98, 32.82], [-12.44, 2.6, 31.98], [-12.44, 5.3, 32.0], [-0.75, 3.96, 31.91], [-4.09, 3.97, 31.89], [-2.42, 5.32, 31.74], [-2.43, 2.61, 31.72], [-2.26, 0.98, 30.91], [-0.73, 1.0, 30.34], [-3.36, 0.97, 29.7], [-7.13, 0.97, 50.33], [-4.46, 0.97, 50.38], [-5.78, 0.97, 49.46], [-5.77, 2.6, 48.53], [-5.77, 5.27, 48.55], [-7.41, 3.94, 48.28], [-10.83, 3.94, 48.28], [-9.12, 5.31, 48.27], [-9.12, 2.57, 48.27], [-9.12, 0.97, 47.4], [-7.78, 0.96, 46.41], [-10.45, 0.97, 46.41], [-7.16, 3.93, 46.18], [-4.37, 3.96, 46.18], [-5.77, 3.94, 45.29], [-5.79, 5.48, 44.42], [-5.75, 2.4, 44.43], [-7.44, 0.97, 44.25], [-10.79, 0.97, 44.25], [-9.1, 2.4, 44.08], [-9.14, 5.48, 44.08], [-9.12, 3.94, 43.18], [-7.77, 4.01, 42.21], [-10.47, 3.88, 42.21], [-7.12, 0.9, 42.16], [-4.42, 1.04, 42.15], [-5.77, 0.97, 41.19], [-5.79, 2.51, 40.28], [-5.75, 5.38, 40.28], [-7.44, 3.94, 40.11], [-10.79, 3.94, 40.11], [-9.1, 5.38, 39.94], [-9.14, 2.51, 39.94], [-9.12, 0.97, 39.03], [-7.77, 1.03, 38.07], [-10.47, 0.9, 38.06], [-7.12, 3.87, 38.01], [-4.42, 4.01, 38.01], [-5.77, 3.94, 37.04], [-5.79, 5.48, 36.14], [-5.75, 2.4, 36.14], [-7.44, 0.97, 35.97], [-10.79, 0.97, 35.97], [-9.1, 2.4, 35.8], [-9.14, 5.48, 35.8], [-9.1, 3.94, 34.96], [-7.69, 3.94, 34.06], [-10.51, 3.92, 34.07], [-7.12, 0.98, 33.81], [-4.44, 0.97, 33.81], [-5.78, 0.98, 32.84], [-5.79, 2.55, 31.91], [-5.79, 5.35, 31.93], [-7.46, 3.93, 32.0], [-10.77, 3.95, 32.01], [-9.09, 5.29, 31.81], [-9.12, 2.6, 31.71], [-9.24, 0.94, 30.9], [-8.09, 0.91, 29.74], [-10.72, 0.88, 30.26]], "relaxed_positions_A": [[-6.18, 5.84, 7.22], [-7.86, 1.9, 8.13], [-6.12, 3.88, 9.25], [-8.36, 5.94, 11.14], [-5.65, 1.98, 12.15], [-8.34, 3.97, 13.18], [-6.11, 0.0, 15.0], [-7.88, 1.98, 16.02], [-6.11, 3.97, 17.05], [-8.34, 0.0, 18.86], [-5.65, 1.98, 19.89], [-8.34, 3.97, 20.92], [-6.11, 0.0, 22.73], [-7.88, 1.98, 23.76], [-6.09, 3.98, 24.82], [-8.32, 0.14, 26.44], [-5.74, 2.1, 27.64], [-8.44, 4.08, 28.51], [-1.72, 5.84, 7.22], [-3.4, 1.9, 8.13], [-1.65, 3.88, 9.25], [-3.89, 5.94, 11.14], [-1.18, 1.98, 12.15], [-3.87, 3.97, 13.18], [-1.64, 0.0, 15.0], [-3.42, 1.98, 16.02], [-1.64, 3.97, 17.05], [-3.87, 0.0, 18.86], [-1.18, 1.98, 19.89], [-3.87, 3.97, 20.92], [-1.64, 0.0, 22.73], [-3.42, 1.98, 23.76], [-1.63, 3.97, 24.82], [-3.99, 0.19, 26.55], [-1.25, 2.07, 27.52], [-3.97, 4.06, 28.61], [-10.65, 5.84, 7.22], [-12.33, 1.9, 8.13], [-10.58, 3.88, 9.25], [-12.83, 5.94, 11.14], [-10.12, 1.98, 12.15], [-12.81, 3.97, 13.18], [-10.57, 0.0, 15.0], [-12.35, 1.98, 16.02], [-10.57, 3.97, 17.05], [-12.81, 0.0, 18.86], [-10.12, 1.98, 19.89], [-12.81, 3.97, 20.92], [-10.57, 0.0, 22.73], [-12.35, 1.98, 23.76], [-10.56, 3.96, 24.81], [-12.88, 0.12, 26.68], [-10.08, 2.07, 27.44], [-13.01, 4.01, 28.76], [-0.44, 0.98, 50.2], [-11.16, 0.98, 50.25], [-12.49, 0.98, 49.33], [-12.48, 2.62, 48.4], [-12.48, 5.28, 48.42], [-0.71, 3.95, 48.15], [-4.14, 3.95, 48.15], [-2.43, 5.32, 48.14], [-2.43, 2.58, 48.14], [-2.42, 0.98, 47.27], [-1.09, 0.98, 46.28], [-3.75, 0.98, 46.28], [-0.47, 3.94, 46.05], [-11.08, 3.97, 46.05], [-12.47, 3.96, 45.16], [-12.5, 5.5, 44.29], [-12.45, 2.41, 44.3], [-0.75, 0.98, 44.12], [-4.1, 0.98, 44.12], [-2.4, 2.42, 43.95], [-2.45, 5.5, 43.95], [-2.43, 3.96, 43.05], [-1.08, 4.02, 42.08], [-3.77, 3.89, 42.08], [-0.42, 0.91, 42.03], [-11.13, 1.05, 42.03], [-12.48, 0.98, 41.06], [-12.5, 2.52, 40.15], [-12.45, 5.39, 40.15], [-0.75, 3.96, 39.98], [-4.1, 3.95, 39.98], [-2.4, 5.39, 39.81], [-2.45, 2.52, 39.81], [-2.43, 0.98, 38.9], [-1.08, 1.04, 37.94], [-3.77, 0.91, 37.93], [-0.42, 3.89, 37.88], [-11.13, 4.02, 37.88], [-12.48, 3.96, 36.91], [-12.5, 5.5, 36.01], [-12.45, 2.41, 36.01], [-0.75, 0.98, 35.84], [-4.1, 0.98, 35.84], [-2.4, 2.42, 35.67], [-2.45, 5.5, 35.67], [-2.44, 3.96, 34.78], [-1.05, 3.96, 33.87], [-3.83, 3.94, 33.86], [-0.41, 1.0, 33.7], [-11.14, 0.99, 33.7], [-12.48, 0.99, 32.7], [-12.45, 2.62, 31.9], [-12.45, 5.31, 31.93], [-0.76, 3.97, 31.75], [-4.1, 3.98, 31.73], [-2.45, 5.33, 31.72], [-2.45, 2.62, 31.64], [-2.24, 0.98, 30.87], [-0.7, 0.97, 30.35], [-3.28, 0.92, 29.61], [-7.14, 0.98, 50.2], [-4.46, 0.98, 50.25], [-5.79, 0.98, 49.33], [-5.78, 2.62, 48.4], [-5.78, 5.28, 48.42], [-7.41, 3.95, 48.15], [-10.84, 3.95, 48.15], [-9.13, 5.32, 48.14], [-9.13, 2.58, 48.14], [-9.12, 0.98, 47.27], [-7.79, 0.98, 46.28], [-10.45, 0.98, 46.28], [-7.17, 3.94, 46.05], [-4.38, 3.97, 46.05], [-5.77, 3.96, 45.16], [-5.8, 5.5, 44.29], [-5.75, 2.41, 44.3], [-7.45, 0.98, 44.12], [-10.8, 0.98, 44.12], [-9.1, 2.42, 43.95], [-9.14, 5.5, 43.95], [-9.13, 3.96, 43.05], [-7.78, 4.02, 42.08], [-10.47, 3.89, 42.08], [-7.12, 0.91, 42.03], [-4.43, 1.05, 42.03], [-5.78, 0.98, 41.06], [-5.8, 2.52, 40.15], [-5.75, 5.39, 40.15], [-7.45, 3.96, 39.98], [-10.8, 3.95, 39.98], [-9.1, 5.39, 39.81], [-9.14, 2.52, 39.81], [-9.13, 0.98, 38.9], [-7.78, 1.04, 37.94], [-10.47, 0.91, 37.93], [-7.12, 3.89, 37.88], [-4.43, 4.02, 37.88], [-5.78, 3.96, 36.91], [-5.8, 5.5, 36.01], [-5.75, 2.41, 36.01], [-7.45, 0.98, 35.84], [-10.8, 0.98, 35.84], [-9.1, 2.42, 35.67], [-9.14, 5.5, 35.67], [-9.11, 3.95, 34.82], [-7.72, 3.96, 33.91], [-10.54, 3.94, 33.98], [-7.15, 1.0, 33.71], [-4.46, 0.99, 33.7], [-5.81, 1.0, 32.73], [-5.81, 2.55, 31.8], [-5.82, 5.39, 31.82], [-7.49, 3.96, 31.82], [-10.79, 3.97, 31.9], [-9.13, 5.32, 31.78], [-9.14, 2.62, 31.68], [-9.27, 0.96, 30.89], [-8.12, 0.94, 29.73], [-10.76, 0.92, 30.24]], "largest_force_eV_per_A": 0.052}, "notes_on_the_results": {"warnings": ["Alone, the slab of InVO₄ has states deep in its gap, as a face that isn't fully reconstructed does. Its bare levels, the dipole and the work may therefore be far from a real surface's, and so may the line-up where the crystals hardly bond.", "Alone, the slab of InVO₄ has rearranged, moving an atom of O by 1.3 Å. Its bare levels are that slab's, and the work is measured against it."]}, "run_times": ["structure search with the learned potential PET-MAD and D3 (174 atoms): 341 s on 16 vCPUs (Intel Xeon).", "r²SCAN+rVV10 potentials and edges of a bulk crystal in our DFT code, 2 runs (3 to 12 atoms): 4 to 9 s each on 16 vCPUs (AMD EPYC).", "HSE06 band edges of a bulk crystal in our DFT code, 2 runs (3 to 12 atoms): 7 to 11 s each on 16 vCPUs (AMD EPYC, Intel Xeon).", "r²SCAN+rVV10 relaxation of a slab in our DFT code, 3 runs (54 to 174 atoms): 64 to 2,258 s each on 16 vCPUs (AMD EPYC, Intel Xeon).", "r²SCAN+rVV10 single point of a slab in our DFT code, 3 runs (54 to 174 atoms): 32 to 755 s each on 16 vCPUs (AMD EPYC)."]}